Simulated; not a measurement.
{"title": "O dissolved in IrSi, between its sites and at its vacancies", "series": ["Light impurities in IrSi, at Ir vacancies", "Light impurities in IrSi, at Si vacancies", "Light impurities in IrSi, between the sites", "O in silicides, at vacancies", "O in silicides, between the sites"], "method": "Plane-wave PAW DFT in VASP 6.6.1, in a neutral periodic cell of the ideal crystal, of fixed size, with no spin–orbit coupling. The supercells have no spin, though PBEsol tested the guest's main structures for a moment. The learned potentials PET-OMat-S 1.0 and PET-MAD-S 1.6 proposed structures and shaped the optimiser's steps, and give none of the values. r²SCAN relaxed them with quicker settings: a coarse 2×2×2 k-mesh, a smearing of 0.2 eV, a cutoff of 400 eV, and softer PAW datasets, some with fewer semicore shells. Those also gave the guest's force constants, by central differences with the host held still. Its final energies are single points at 500 eV, with the recommended or harder datasets, on a 5×5×5 mesh in the coarse mesh's density (Harris's energy), extrapolated from a smearing of 0.1 eV to none. For those each structure was given any symmetry that it had within 0.1 Å, and stretched to those datasets' lattice, which was relaxed at 800 eV. r²SCAN+rVV10, PBEsol and RPBE gave single points at those structures on the coarse mesh, stretched to each one's own lattice (for r²SCAN+rVV10 only to first order, by the pressure), and take r²SCAN's correction for the mesh and its force constants. Each relaxed its own gases and elements.", "search": "Each potential relaxed the guest from starts all over the crystal and within 2.8 Å of each vacancy, and shook the lowest forms. Forms with a neighbour of another element in the vacancy, and the guest at that neighbour's site, were also sought. r²SCAN screened the unlike low ones by single points, and relaxed the likeliest. A lower form can be missed, and the guest meets no other defect or guest. Twenty random cases were searched again, harder and from another seed but with the same potentials. They gave no lower interstitial, and one trap that was 0.04 eV lower. ", "definitions": "A solution energy is that of putting one guest atom in the crystal, in the lowest form found, and is positive where that costs energy. It's static unless it has the zero-point energies, of the guest and the gas alone. At a vacancy the guest may take the empty site or lie beside it, and the removed atom joins its own pure element (face-centred cubic Ir; diamond-cubic Si), so those energies are lower in a crystal that is poor in that element, and the sites are not for one equilibrium. A binding energy is that gained when an interstitial guest meets a vacancy that is already there. A solubility is the guests per host atom in equilibrium with 1 bar of each named gas, for an ideal gas and guests that don't meet. Above about −2 it only says how far the guest's activity must fall for the solution to be dilute, and any compound that the guest forms with the host would cap it. Values at a temperature count the guest's own harmonic vibrations and its equivalent places, but not the host's vibrations, expansion, melting or changes of phase, which can be worth a decade or two. A relaxation volume is the defect's swelling of the crystal at a fixed shape: the rise in the cell's pressure times its volume, over the bulk modulus for an even scaling of the perfect crystal. A free crystal's can differ much where the crystal is anisotropic or its atoms shift under pressure, and a small one even in sign. The strain energy is roughly what the even swelling would release, and hasn't been taken off.", "known_errors": "We found no sound measurement for this sort of guest and host, so these values are unchecked. In tests, a still finer mesh moved solution and binding energies by up to 0.07 eV (6%) in eight cases, harder datasets at 600 eV by up to 0.04 eV (1%) in six, and a self-consistent density moved five solution energies by up to 0.03 eV (1%). Seventeen metals' vacancies were within 3% of a second program's. The fine mesh's own correction can be 0.6 eV (20 to 60%), so the other methods, which borrow it, aren't wholly independent. The cell's size wasn't tested. Relaxation volumes come from the coarse mesh, and were up to 12% off for five interstitials, and probably about 20% for copper's vacancy, though one doubtful test gave 50%.", "host": {"name": "IrSi", "structure": "MnP type", "space_group": "Pnma (62)", "r²SCAN lattice constants, Å": [5.548, 3.262, 6.273], "r²SCAN bulk modulus, under a uniform stretch with no relaxation, GPa": 263, "supercell": "96 sites, about 12 Å or more from their images", "formation energy, eV per atom": {"r²SCAN": -0.74, "r²SCAN+rVV10": -0.74, "PBEsol": -0.74, "RPBE": -0.68}, "r²SCAN mean Bader charges, e": {"Ir": -1.24, "Si": 1.24}}, "forms": {"as an interstitial": {"solution energy, eV": {"from O₂ gas": {"static": {"r²SCAN": 0.09, "r²SCAN+rVV10": 0.04, "PBEsol": 0.1, "RPBE": 0.51}, "with zero-point energies": {"r²SCAN": 0.13, "r²SCAN+rVV10": 0.09, "PBEsol": 0.16, "RPBE": 0.57}}, "from H₂O, leaving H₂": {"static": {"r²SCAN": 2.57, "r²SCAN+rVV10": 2.53, "PBEsol": 2.74, "RPBE": 2.88}, "with zero-point energies": {"r²SCAN": 2.37, "r²SCAN+rVV10": 2.32, "PBEsol": 2.55, "RPBE": 2.69}}}, "agreement": "r²SCAN, r²SCAN+rVV10, PBEsol and RPBE put the static solution energy from O₂ gas from 0.04 to 0.51 eV, a spread of 522% of r²SCAN's value.", "log₁₀ of the solubility in this form": {"under O₂": {"100 °C": {"r²SCAN": -6.4, "r²SCAN+rVV10": -5.7, "PBEsol": -6.7, "RPBE": -12.2}, "400 °C": {"r²SCAN": -5.6, "r²SCAN+rVV10": -5.2, "PBEsol": -5.8, "RPBE": -8.8}, "800 °C": {"r²SCAN": -5.2, "r²SCAN+rVV10": -5.0, "PBEsol": -5.4, "RPBE": -7.2}}, "under H₂O and H₂": {"100 °C": {"r²SCAN": -34.7, "r²SCAN+rVV10": -34.0, "PBEsol": -37.0, "RPBE": -38.9}, "400 °C": {"r²SCAN": -20.1, "r²SCAN+rVV10": -19.7, "PBEsol": -21.5, "RPBE": -22.5}, "800 °C": {"r²SCAN": -13.3, "r²SCAN+rVV10": -13.0, "PBEsol": -14.2, "RPBE": -14.8}}}, "r²SCAN's lowest form": {"form": "The guest lies 1.22 Å from the nearest site, which is one of Si.", "guest's nearest atoms' distances, Å": {"Si": [1.67], "Ir": [2.14, 2.15, 2.15]}, "guest's Bader charge, e": -1.28, "guest's Bader volume, Å³": 9.4, "quanta of the guest's vibrations, meV": [55, 56, 82], "relaxation volume, Å³": 10.4, "strain energy of the fixed cell, eV": 0.07, "atoms around the guest (x y z from it, Å)": "Si 1.67 0.00 0.04; Ir -0.53 0.00 -2.07; Ir -0.54 1.91 0.82; Ir -0.54 -1.91 0.82; Si -1.57 0.00 2.22; Si -2.35 1.68 -0.93; Si -2.35 -1.68 -0.93; Ir 2.25 1.84 1.35; Ir 2.25 -1.84 1.35; Ir 2.24 0.00 -2.29"}, "other low forms": [{"static energy over that form, eV": {"r²SCAN": 0.02, "r²SCAN+rVV10": 0.0, "PBEsol": -0.14, "RPBE": -0.04}, "in r²SCAN": {"form": "The guest lies 1.39 Å from the nearest site, which is one of Si.", "guest's nearest atoms' distances, Å": {"Si": [1.65, 1.7], "Ir": [2.02]}, "guest's Bader charge, e": -1.56, "guest's Bader volume, Å³": 9.8, "quanta of the guest's vibrations, meV": [34, 82, 98], "relaxation volume, Å³": 9.7, "strain energy of the fixed cell, eV": 0.06, "atoms around the guest (x y z from it, Å)": "Si 0.99 -1.31 -0.18; Si -1.13 0.56 -1.13; Ir -0.03 1.05 1.72; Si 1.04 2.36 -0.01; Ir 0.00 -1.30 -2.50; Si -1.06 -2.68 -0.79; Si -1.69 -0.90 2.30; Ir -2.77 0.81 0.90; Ir 2.76 0.83 1.00; Ir -0.02 -2.78 1.44; Ir -0.01 2.37 -2.21; Ir 2.78 -1.06 -1.70; Ir -2.77 -1.11 -1.71"}}]}, "at the Ir vacancy": {"lone vacancy's formation energy, eV": {"r²SCAN": 1.85, "r²SCAN+rVV10": 1.92, "PBEsol": 1.81, "RPBE": 1.68}, "solution energy, with the making of the vacancy, eV": {"from O₂ gas": {"static": {"r²SCAN": -0.42, "r²SCAN+rVV10": -0.45, "PBEsol": -0.37, "RPBE": -0.04}, "with zero-point energies": {"r²SCAN": -0.38, "r²SCAN+rVV10": -0.41, "PBEsol": -0.33, "RPBE": 0.01}}, "from H₂O, leaving H₂": {"static": {"r²SCAN": 2.06, "r²SCAN+rVV10": 2.04, "PBEsol": 2.27, "RPBE": 2.33}, "with zero-point energies": {"r²SCAN": 1.85, "r²SCAN+rVV10": 1.83, "PBEsol": 2.06, "RPBE": 2.13}}}, "binding energy, eV": {"static": {"r²SCAN": 2.37, "r²SCAN+rVV10": 2.41, "PBEsol": 2.28, "RPBE": 2.23}, "with zero-point energies": {"r²SCAN": 2.37, "r²SCAN+rVV10": 2.42, "PBEsol": 2.3, "RPBE": 2.24}}, "agreement": "r²SCAN, r²SCAN+rVV10, PBEsol and RPBE put the static binding energy from 2.23 to 2.41 eV, a spread of 8% of r²SCAN's value.", "log₁₀ of the vacancies per host atom that would trap half of the guests": {"100 °C": {"r²SCAN": -32.1, "r²SCAN+rVV10": -32.6, "PBEsol": -31.0, "RPBE": -30.2}, "400 °C": {"r²SCAN": -17.7, "r²SCAN+rVV10": -18.0, "PBEsol": -17.2, "RPBE": -16.7}, "800 °C": {"r²SCAN": -11.1, "r²SCAN+rVV10": -11.2, "PBEsol": -10.8, "RPBE": -10.4}}, "in r²SCAN": {"form": "The guest lies 1.16 Å from the nearest site, which is one of Ir. Site with no atom of its own within 0.7 Å: Ir (1.2 Å from the guest).", "guest's nearest atoms' distances, Å": {"Si": [1.74, 1.74], "Ir": [2.13]}, "guest's Bader charge, e": -1.54, "guest's Bader volume, Å³": 11.7, "quanta of the guest's vibrations, meV": [49, 58, 78], "relaxation volume, Å³": 1.3, "strain energy of the fixed cell, eV": 0.0, "atoms around the guest (x y z from it, Å)": "Si -0.15 1.61 0.63; Si -0.15 -1.61 0.63; Ir -2.08 0.00 -0.45; Si 2.12 0.00 1.66; Si -1.09 0.00 -2.72; Si 2.46 1.58 -1.66; Si 2.46 -1.58 -1.66; Ir 0.81 1.62 2.84; Ir 0.81 -1.62 2.84; Ir -1.99 1.61 2.26; Ir -1.99 -1.61 2.26; Ir 0.79 -3.22 -0.82; Ir 0.79 3.22 -0.82"}}, "at the Si vacancy": {"lone vacancy's formation energy, eV": {"r²SCAN": 3.52, "r²SCAN+rVV10": 3.64, "PBEsol": 3.63, "RPBE": 3.22}, "solution energy, with the making of the vacancy, eV": {"from O₂ gas": {"static": {"r²SCAN": 2.39, "r²SCAN+rVV10": 2.42, "PBEsol": 2.53, "RPBE": 2.53}, "with zero-point energies": {"r²SCAN": 2.41, "r²SCAN+rVV10": 2.44, "PBEsol": 2.55, "RPBE": 2.56}}, "from H₂O, leaving H₂": {"static": {"r²SCAN": 4.88, "r²SCAN+rVV10": 4.91, "PBEsol": 5.17, "RPBE": 4.9}, "with zero-point energies": {"r²SCAN": 4.65, "r²SCAN+rVV10": 4.68, "PBEsol": 4.94, "RPBE": 4.68}}}, "binding energy, eV": {"static": {"r²SCAN": 1.21, "r²SCAN+rVV10": 1.27, "PBEsol": 1.2, "RPBE": 1.2}, "with zero-point energies": {"r²SCAN": 1.24, "r²SCAN+rVV10": 1.29, "PBEsol": 1.24, "RPBE": 1.23}}, "agreement": "r²SCAN, r²SCAN+rVV10, PBEsol and RPBE put the static binding energy from 1.20 to 1.27 eV, a spread of 6% of r²SCAN's value.", "log₁₀ of the vacancies per host atom that would trap half of the guests": {"100 °C": {"r²SCAN": -16.8, "r²SCAN+rVV10": -17.5, "PBEsol": -16.8, "RPBE": -16.6}, "400 °C": {"r²SCAN": -9.4, "r²SCAN+rVV10": -9.7, "PBEsol": -9.4, "RPBE": -9.3}, "800 °C": {"r²SCAN": -6.0, "r²SCAN+rVV10": -6.2, "PBEsol": -6.0, "RPBE": -5.9}}, "in r²SCAN": {"form": "The guest lies 1.0 Å from the nearest site, which is one of Si. Site with no atom of its own within 0.7 Å: Si (1.0 Å from the guest).", "guest's nearest atoms' distances, Å": {"Si": [1.82, 1.82], "Ir": [2.14]}, "guest's Bader charge, e": -1.4, "guest's Bader volume, Å³": 11.1, "quanta of the guest's vibrations, meV": [45, 46, 53], "relaxation volume, Å³": 0.8, "strain energy of the fixed cell, eV": 0.0, "atoms around the guest (x y z from it, Å)": "Si -1.05 -1.46 -0.27; Si -1.05 1.46 -0.27; Ir -0.06 0.00 -2.14; Ir -0.16 1.76 2.06; Ir -0.16 -1.76 2.06; Ir 2.70 0.00 -1.39; Ir -2.83 0.00 -1.35; Si -1.79 0.00 2.78; Si 0.91 -3.19 0.43; Si 0.91 3.19 0.43; Ir 2.64 -1.77 1.39; Ir 2.64 1.77 1.39"}}}, "run_times": ["a perfect crystal, relaxed in r²SCAN in VASP, 4 runs (1 to 8 atoms): 74 to 867 s each on 32 vCPUs (AMD EPYC, Intel Xeon).", "a perfect crystal, relaxed in PBEsol in VASP, 3 runs (1 to 8 atoms): 35 to 683 s each on 32 vCPUs (AMD EPYC).", "a perfect crystal, relaxed in RPBE in VASP, 3 runs (1 to 8 atoms): 33 to 605 s each on 32 vCPUs (AMD EPYC, Intel Xeon).", "a perfect crystal, relaxed in r²SCAN+rVV10 in VASP, 3 runs (1 to 8 atoms): 77 to 1,125 s each on 32 vCPUs (AMD EPYC).", "a reference gas, relaxed in r²SCAN in VASP, with its vibrations, 3 runs (2 to 3 atoms): 197 to 478 s each on 16 vCPUs (AMD EPYC).", "a reference gas, relaxed in PBEsol in VASP, with its vibrations, 3 runs (2 to 3 atoms): 195 to 297 s each on 16 vCPUs (AMD EPYC, Intel Xeon).", "a reference gas, relaxed in RPBE in VASP, with its vibrations, 3 runs (2 to 3 atoms): 90 to 297 s each on 16 vCPUs (AMD EPYC, Intel Xeon).", "a reference gas, relaxed in r²SCAN+rVV10 in VASP, with its vibrations, 3 runs (2 to 3 atoms): 550 to 1,077 s each on 16 vCPUs (AMD EPYC).", "single points in r²SCAN and r²SCAN+rVV10 in VASP, with Bader charges by critic2, and r²SCAN's levels on the fine mesh, 12 runs (95 to 97 atoms): 1,524 to 6,580 s each on 32 vCPUs (AMD EPYC, Intel Xeon).", "a PBEsol single point in VASP, on the coarse mesh, 12 runs (95 to 97 atoms): 365 to 816 s each on 16 vCPUs (AMD EPYC, Intel Xeon).", "a RPBE single point in VASP, on the coarse mesh, 12 runs (95 to 97 atoms): 350 to 713 s each on 16 vCPUs (AMD EPYC, Intel Xeon).", "a search for forms and paths with the learned potential PET-OMat-S 1.0, which only proposes structures (97 atoms): 834 s on 8 vCPUs (AMD EPYC).", "a search for forms and paths with the learned potential PET-MAD-S 1.6, which only proposes structures (97 atoms): 1,092 s on 8 vCPUs (AMD EPYC).", "the choice of the next runs, with any further paths from the learned potential PET-OMat-S 1.0, 11 runs: 2 to 141 s each on 4 vCPUs (AMD EPYC, Intel Xeon).", "a r²SCAN single point in VASP, to screen a proposed structure, 69 runs (95 to 97 atoms): 372 to 929 s each on 16 vCPUs (AMD EPYC, Intel Xeon).", "a r²SCAN relaxation in VASP, with the guest's force constants, 9 runs (96 to 97 atoms): 1,090 to 3,856 s each on 32 vCPUs (AMD EPYC, Intel Xeon).", "a r²SCAN search for a saddle in VASP, with the guest's force constants and a descent to its ends, 6 runs (97 atoms): 4,121 to 6,594 s each on 32 vCPUs (AMD EPYC, Intel Xeon).", "PBEsol single points in VASP, with and without spin, 4 runs (96 to 97 atoms): 1,225 to 1,548 s each on 16 vCPUs (AMD EPYC, Intel Xeon).", "a search for single sites' forms with the learned potential PET-MAD-S 1.6, which only proposes structures, 2 runs (95 atoms): 668 to 902 s each on 4 vCPUs (AMD EPYC).", "a search for single sites' forms with the learned potential PET-OMat-S 1.0, which only proposes structures, 2 runs (95 atoms): 677 to 725 s each on 4 vCPUs (AMD EPYC).", "a r²SCAN relaxation in VASP, 2 runs (95 atoms): 833 to 887 s each on 32 vCPUs (AMD EPYC, Intel Xeon).", "a search for the guest's forms at a vacancy with the learned potential PET-OMat-S 1.0, which only proposes structures, 4 runs (96 atoms): 178 to 362 s each on 8 vCPUs (AMD EPYC).", "a search for the guest's forms at a vacancy with the learned potential PET-MAD-S 1.6, which only proposes structures, 2 runs (96 atoms): 134 to 250 s each on 8 vCPUs (AMD EPYC, Intel Xeon)."]}